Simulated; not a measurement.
{"property": "how strain changes a point defect's energies", "host": "wurtzite ZnO", "formula": "ZnO", "defect": "N on a site of O", "symbol": "N_O", "method": "Plane-wave PAW DFT, in a supercell of 300 sites with one k-point at Γ, Gaussian smearing of 0.01 eV and no symmetry, at 0 K and without vibrations, dispersion or spin–orbit coupling. Each charge starts from its own lowest site, structure and spin, which a search of many sites, rebonded shapes and random moves had found in r²SCAN and HSE06, without strain and with an older build. HSE06 relaxed the atoms to 0.005 eV/Å without strain, and to 0.01 at each strain of the series. DD-r²SCAN and r²SCAN each moved the atoms again, without strain. Each method has its own lattice and elastic constants, and its cutoff's middle is 510 eV in HSE06, 570 eV in DD-r²SCAN and 570 eV in r²SCAN. DD-r²SCAN is a dielectric-dependent global hybrid on r²SCAN, whose 23.1% of exact exchange is the inverse of r²SCAN's optical permittivity. Each relaxed cell was searched for lower electronic states, with an open shell's net spin held. A strained one starts from the unstrained structure and magnetic order, so another form may come lower under strain. Dipoles come from the stress less the perfect supercell's, averaged over the defect's own symmetry. Charged formation energies have Kumagai and Oba's correction, with r²SCAN's static permittivity and its slope in the strain. Their dipoles take the band edge's own slope, in place of the program's estimated offset.", "known_error": "Against measurements, and as a share of their mean size, HSE06 missed the volumes of 12 dopants in Si, Ge, GaAs and diamond by 20% on average, the pressure shifts of 16 levels in Si, Ge, GaAs and InP by 19%, and the traceless dipoles of 6 defects in Si and diamond by 26%, with every clear sign right. Most of those levels' shifts are largely the band's own. No other host was checked, and so no oxide or nitride.", "definitions": "Strain and stress are positive in tension. The conventional cell's a lies along x and its b in the plane of x and y, and tensors are listed as xx, yy, zz, yz, xz and xy. The elastic dipole is minus the formation energy's slope in the strain, with the atoms' chemical potentials fixed. The relaxation volume is that energy's slope in the pressure, where 1 Å³ is 6.24 meV/GPa. It's the crystal's change of volume at a fixed number of sites. An atom's listed neighbours are only its nearest, and may leave out bonds that are over about a tenth longer. A charged defect's values depend on where its electrons go, and have the Fermi level tied to the valence band's top unless they name the conduction band. Where a strain splits either edge, dipoles and slopes take its mean, while the series takes the highest valence state and the lowest conduction one. Under biaxial strain the crystal is a film on the named plane with a free face, and under uniaxial stress a bar along the named direction with free sides, both by linear elasticity. Slopes are for the printed orientation under each equivalent plane or direction. The series takes at each sign the one that lowers the energy most, as if the defect could turn. Each charge is oriented and turned by itself, so the difference of two charges' printed slopes needn't be a level's. The values hold only for the printed form and its copies under the host's symmetry. Any form on an unlike site or along an unlike bond (basal instead of along c, or the reverse) wasn't strained, though it can lie close in energy and have slopes of the other sign.", "notes": ["By the search it can also take the charge +3, at which it wasn't strained.", "In r²SCAN the dipole of the charge 0 has other axes than in HSE06, so that state has turned or taken another distortion."], "host_crystal": {"space_group": "P6_3mc", "a_b_c_Å": {"HSE06": [3.249, 3.249, 5.221], "DD-r²SCAN": [3.226, 3.226, 5.176], "r²SCAN": [3.236, 3.236, 5.211]}, "volume_per_atom_Å3": {"HSE06": 11.94, "DD-r²SCAN": 11.66, "r²SCAN": 11.81}, "bulk_modulus_GPa": {"HSE06": 145, "DD-r²SCAN": 158, "r²SCAN": 150}, "elastic_constants_in_HSE06_GPa": {"C11": 213, "C12": 121, "C13": 105, "C33": 219, "C44": 43, "C66": 46}, "band_gap_eV": {"HSE06": 2.52, "DD-r²SCAN": 3.41, "r²SCAN": 1.26}, "gap_under_pressure_meV_per_GPa": {"HSE06": 16.1, "DD-r²SCAN": 15.4, "r²SCAN": 10.3}, "dipole_to_add_per_unit_charge_for_the_conduction_band_in_HSE06_eV": [1.6, 1.6, 3.6, 0.0, 0.0, 0.0]}, "states": [{"charge": 0, "net_spin_μB": 1, "structure_in_HSE06": {"point_group_within_0.04_Å": "m", "in_words": "One N has 4 Zn at 1.96 to 2.07 Å, and lies on a site of O, which in the perfect crystal has 4 neighbours at a mean 1.98 Å. The largest moments, in μB, are 0.62 on N.", "nearest_atoms_Å": ["N 0.00 0.00 0.00", "Zn 0.00 -1.85 0.62", "Zn 1.66 0.93 0.52", "Zn -1.66 0.93 0.52", "Zn 0.00 0.09 -2.07"]}, "Bader_charges_and_volumes_in_HSE06": "N -1.23 e and 14.4 Å³; the perfect host's O -1.31 e and 13.4 Å³; the perfect host's Zn +1.31 e and 10.4 Å³", "elastic_dipole_eV": {"HSE06": [2.4, 1.3, -0.5, -1.4, 0.0, 0.0], "DD-r²SCAN": [2.7, 1.5, -0.3, -1.5, 0.0, 0.0], "r²SCAN": [1.3, -1.3, 0.5, -1.1, 0.0, 0.0]}, "relaxation_volume_Å3": {"HSE06": 1.2, "DD-r²SCAN": 1.2, "r²SCAN": 0.2}, "slopes_of_the_formation_energy": {"meV_per_%_of_biaxial_strain": {"(0 0 1)": {"HSE06": -42, "DD-r²SCAN": -45, "r²SCAN": 6}}, "meV_per_%_of_strain_under_uniaxial_stress": {"[1 0 0]": {"HSE06": -20, "DD-r²SCAN": -21, "r²SCAN": -18}, "[1 1 0], [0 1 0]": {"HSE06": -8, "DD-r²SCAN": -8, "r²SCAN": 11}}}}, {"charge": -1, "net_spin_μB": 0, "structure_in_HSE06": {"point_group_within_0.1_Å": "3m", "in_words": "One N has 4 Zn at 1.91 to 1.92 Å, and lies on a site of O, which in the perfect crystal has 4 neighbours at a mean 1.98 Å.", "nearest_atoms_Å": ["N 0.00 0.00 0.00", "Zn 1.57 0.91 0.60", "Zn -1.57 0.91 0.60", "Zn 0.00 -1.81 0.60", "Zn 0.00 0.00 -1.92"]}, "Bader_charges_and_volumes_in_HSE06": "N -1.56 e and 14.3 Å³", "elastic_dipole_eV": {"HSE06": [0.4, 0.4, 1.3, 0.0, 0.0, 0.0], "DD-r²SCAN": [0.4, 0.4, 1.2, 0.0, 0.0, 0.0], "r²SCAN": [-0.2, -0.2, 0.7, 0.0, 0.0, 0.0]}, "relaxation_volume_Å3": {"HSE06": 0.8, "DD-r²SCAN": 0.7, "r²SCAN": 0.1}, "relaxation_volume_with_the_Fermi_level_at_the_conduction_band_Å3": {"HSE06": -1.8, "DD-r²SCAN": -1.8, "r²SCAN": -1.5}, "slopes_of_the_formation_energy": {"meV_per_%_of_biaxial_strain": {"(0 0 1)": {"HSE06": 5, "DD-r²SCAN": 5, "r²SCAN": 11}}, "meV_per_%_of_strain_under_uniaxial_stress": {"[1 0 0], [1 1 0], [0 1 0]": {"HSE06": 1, "DD-r²SCAN": 1, "r²SCAN": 3}}}}], "levels": [{"transition": "(0/-1)", "above_the_valence_band_eV": {"HSE06": 1.42, "DD-r²SCAN": 1.95, "r²SCAN": 0.68}, "growth_of_its_distance_from_the_valence_band_meV_per_GPa": {"HSE06": -2, "DD-r²SCAN": -4, "r²SCAN": 0}, "growth_of_its_distance_from_the_conduction_band_meV_per_GPa": {"HSE06": 18, "DD-r²SCAN": 19, "r²SCAN": 11}}], "agreement_of_the_methods": "Each of the defect's volumes and slopes has 3 methods. Of the 8 that aren't close to zero, they differ on the sign of 2 (the biaxial slope for the charge 0 on (0 0 1) and the uniaxial slope for the charge 0 on [1 1 0]), and their range is a median 71% of the largest size.", "series_in_HSE06": {"hydrostatic_pressure": {"volume_change_%": [-1.5, 0.0, 1.5], "pressure_GPa": [2.25, 0.0, -2.1], "band_gap_eV": [2.559, 2.524, 2.489], "charge_0": {"change_in_formation_energy_meV": [14, 0, -22], "mean_distance_from_N_to_its_4_nearest_Zn_Å": [1.978, 1.994, 2.017]}, "charge_-1": {"change_in_formation_energy_meV": [9, 0, -12], "mean_distance_from_N_to_its_4_nearest_Zn_Å": [1.906, 1.913, 1.92]}, "(0/-1)_above_the_valence_band_eV": [1.418, 1.423, 1.433]}, "biaxial_strain_on_(0 0 1)": {"strain_%": [-2.0, -1.0, 0.0, 1.0, 2.0], "stress_GPa": [-4.88, -2.39, 0.0, 2.27, 4.43], "volume_change_per_unit_strain": 1.04, "band_gap_eV": [2.508, 2.519, 2.524, 2.523, 2.516], "rise_of_the_valence_top_beyond_its_mean_slope_meV": [2, 1, 0, 1, 3], "charge_0": {"change_in_formation_energy_meV": [-17, 4, 0, -56, -107], "mean_distance_from_N_to_its_4_nearest_Zn_Å": [1.975, 1.981, 1.994, 2.012, 2.022]}, "charge_-1": {"change_in_formation_energy_meV": [-13, -6, 0, 3, 4], "mean_distance_from_N_to_its_4_nearest_Zn_Å": [1.902, 1.907, 1.913, 1.919, 1.926]}, "(0/-1)_above_the_valence_band_eV": [1.427, 1.413, 1.423, 1.482, 1.535]}, "uniaxial_stress_along_[1 0 0]_unless_another_is_named": {"strain_%": [-1.0, 0.0, 1.0], "stress_GPa": [-1.33, 0.0, 1.3], "volume_change_per_unit_strain": 0.29, "band_gap_eV": [2.506, 2.524, 2.507], "rise_of_the_valence_top_beyond_its_mean_slope_meV": [17, 0, 16], "charge_0": {"direction": ["[1 1 0]", null, "[1 0 0]"], "change_in_formation_energy_meV": [-7, 0, -20], "mean_distance_from_N_to_its_4_nearest_Zn_Å": [1.987, 1.994, 1.993]}, "charge_-1": {"change_in_formation_energy_meV": [-19, 0, -16], "mean_distance_from_N_to_its_4_nearest_Zn_Å": [1.911, 1.913, 1.915]}, "(0/-1)_above_the_valence_band_eV": [1.411, 1.423, 1.427]}}, "run_times": ["HSE06 relaxation and search for lower states of the perfect supercell, in the DFT code (300 atoms): 42 s on one H200.", "HSE06 relaxation and search for lower states, in the DFT code, 2 runs (300 atoms): 52 to 93 s each on one H200.", "HSE06 relaxations and searches for lower states under strain of the perfect supercell, in the DFT code, 4 runs (300 atoms): 83 to 149 s each on one H200.", "HSE06 relaxations and searches for lower states under strain, in the DFT code, 2 runs (300 atoms): 340 to 574 s each on one H200.", "DD-r²SCAN relaxation and search for lower states of the perfect supercell, in the DFT code (300 atoms): 66 s on one H200.", "DD-r²SCAN relaxation and search for lower states, in the DFT code (300 atoms): 96 s on one H100.", "DD-r²SCAN relaxation and search for lower states, in the DFT code (300 atoms): 85 s on one H200.", "r²SCAN relaxation and search for lower states of the perfect supercell, in the DFT code (300 atoms): 86 s on 32 vCPUs (AMD EPYC).", "r²SCAN relaxation and search for lower states, in the DFT code, 2 runs (300 atoms): 110 to 273 s each on 32 vCPUs (AMD EPYC)."]}